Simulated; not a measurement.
{"material": "Pnma LaBO₃(011) on C2/m NiPS₃(001)", "family": "junctions of semiconductors and insulators", "design": {"substrate": "NiPS3", "film": "LaBO3", "fit": 1}, "method": "One abrupt interface between two stoichiometric slabs in vacuum, at 0 K, with the film strained to the substrate. Indices are on the axes of each space group's standard setting. Each crystal was relaxed beforehand in r²SCAN+rVV10 in VASP. The learned potential PET-MAD ranked its faces and endings, and with D3 chose the arrangement, and but for magnetic metals and some other magnets set the film's thinning and inner displacements and each slab's far face, which DFT holds as they are. r²SCAN+rVV10 in our DFT code (PAW, 480 eV, dipole correction) relaxed up to 6 Å on each side of the interface, and the same atoms of each slab alone, for up to three pairs of endings. The values are those of the pair with the highest work of separation less the cost of its two cuts, which is the potential's less what the bare slabs gain in DFT. Band edges are those of the unstrained bulk crystals in HSE06, plus any spin–orbit shift from r²SCAN in VASP, lined up by the atoms' potentials in each slab's middle, and followed to the interface along any field there.", "check_against_measurements": {"summary": "The valence offsets were compared with published measurements on 103 pairs, whatever face was measured, and the conduction offsets on 40, many of them derived from measured gaps. They were 0.91 and 0.93 eV off (root mean square). Half of the valence offsets were within 0.38 eV, but 19 missed by over 1 eV, and the worst by 3.9 eV. Sorted afterwards, those with a face that is said to be made neutral by a partly filled plane, or with a warning of a field, did no better than predicting no change, and those with a gap of over 6 eV were about 1.2 eV off. The work and the dipole are unchecked. About a fifth of the library was added after this comparison: most of its magnets, ordered alloys and semimetals, every crystal of over 24 atoms, and those with Pr, Nd or a noble gas.", "properties": {"valence offset": {"bar": "missed, with a mean error in a change of 0.92 eV, against a bar of 0.35 and 1.76 for predicting no change", "least_change_taken_as_resolved": "0.95 eV"}, "conduction offset": {"bar": "missed, with a mean error in a change of 0.70 eV, against a bar of 0.35 and 1.42 for predicting no change", "least_change_taken_as_resolved": "0.95 eV"}}}, "warnings": ["HSE06 can miss a magnet's gap by over 1 eV. It makes those of iron(III)'s and chromium(III)'s oxides too wide, and those of manganese(II)'s compounds too narrow.", "Nothing tests how far the two crystals would react in time, or whether this interface could be grown. Other faces, endings or oxygen contents can give very different values."], "substrate": {"formula": "NiPS3", "space_group": "C2/m", "lattice_lengths_A": [5.801, 10.041, 6.612], "face": "(001)", "cells_in_the_ending": 1, "outer_planes_before_relaxing": "S₆, P₂ at 0.5 Å, Ni₄ at 1.5 Å, P₂ at 2.6 Å", "on_the_relaxed_bare_face": "each element's outermost atom lies at a depth of 0.0 Å for S, 0.5 Å for P and 1.5 Å for Ni", "space_group_note": "The group is that without the spins. The cell was relaxed in a magnetic order of lower symmetry.", "hse06_gap_eV": 2.99, "r2scan_rvv10_gap_without_spin_orbit_coupling_eV": 1.57, "spin_orbit_coupling_included": false, "bare_ionisation_energy_eV": 6.81, "bare_electron_affinity_eV": 3.82}, "film": {"formula": "LaBO3", "space_group": "Pnma", "lattice_lengths_A": [5.806, 5.108, 8.235], "face": "(011)", "cells_in_the_ending": 1, "outer_planes_before_relaxing": "La₂O₂, O₄ at 0.7 Å, B₄ at 1.5 Å, O₄ at 2.2 Å", "on_the_relaxed_bare_face": "each element's outermost atom lies at a depth of 0.0 Å for O, 0.3 Å for La and 1.3 Å for B", "note": "The lattice lengths are the unstrained crystal's, and the bare levels the strained film's.", "hse06_gap_eV": 6.73, "r2scan_rvv10_gap_without_spin_orbit_coupling_eV": 5.33, "spin_orbit_coupling_included": true, "bare_ionisation_energy_eV": 6.1, "bare_electron_affinity_eV": -0.63}, "fit": "1 cell of LaBO₃(011) on 1 of NiPS₃(001), with [100] along [100], in 58.2 Å² and 180 atoms; the film is strained by +3.6% and −0.1% in the plane and −1.3% along its normal", "values": {"valence_offset_eV": 0.48, "conduction_offset_eV": 4.22, "work_of_separation_J_per_m2": 0.45, "shortest_distance_across_A": 3.02, "interface_dipole_eV": -0.23, "alignment": "staggered (type II), with the lower conduction edge in NiPS₃ and the higher valence edge in LaBO₃"}, "standard_errors": {}, "definitions": {"valence_offset_eV": "The film's valence edge less the substrate's.", "conduction_offset_eV": "The film's conduction edge less the substrate's.", "work_of_separation_J_per_m2": "The energy to part the interface into two relaxed slabs, with the film still strained.", "shortest_distance_across_A": "The shortest distance between an atom of the substrate and one of the film.", "interface_dipole_eV": "How far joining raises the film's levels against the substrate's, from where a common vacuum level puts them."}, "search": ["the learned potential PET-MAD, with D3's dispersion, relaxed 32 placings, and has a work of separation of 0.61 J/m² for this one", "NiPS₃ ends, before relaxing and in one cell of its face, in S₆, P₂ at 0.5 Å, Ni₄ at 1.5 Å, P₂ at 2.6 Å", "LaBO₃ ends, before relaxing and in one cell of its face, in La₂O₂, O₄ at 0.7 Å, B₄ at 1.5 Å, O₄ at 2.2 Å", "the potential has no spin, and was given Mg in place of Ni", "in the search, magnetic NiPS₃ kept its bulk's structure throughout"], "other_endings": [], "bonding": "shortest distance across 3.02 Å (O–P, the film's atom first); contacts within 1.17 times their covalent radii and 0.7 Å of both atoms' shortest: La–S 6.9 per nm² at 3.29–3.36 Å", "magnetism": ["bulk NiPS₃ is antiferromagnetic, with 1.4 µB on Ni, which came lowest from 10 collinear starts in VASP's r²SCAN before it was relaxed, though another nearly ties with it; longer and non-collinear orders weren't tried, and the real crystal's may differ", "in our DFT code's spheres, which differ from VASP's, its magnetic atoms nearest the interface have 1.4 µB on Ni, against 1.4 µB on Ni at the bare face; inside the slab they have 1.4 µB on Ni", "NiPS₃'s cells are counted as magnetic ones, and its slab's moments needn't cancel", "with spins started as in the bulk, the joined cell has 0.0 µB, and its parts 0.0"], "moments_of_the_structures_atoms_bohr_magnetons": [-0.0, 0.0, 0.07, -0.07, -0.07, 0.07, 0.0, -0.0, 1.39, -1.39, -1.39, 1.39, -0.0, 0.0, -0.07, 0.07, 0.07, -0.07, -0.0, 0.0, 0.0, -0.0, 0.07, -0.07, -0.07, 0.07, -0.0, 0.0, 1.39, -1.39, -1.39, 1.39, -0.0, 0.0, -0.07, 0.07, 0.07, -0.07, -0.0, 0.0, 0.0, 0.0, 0.07, -0.07, -0.07, 0.07, -0.0, 0.0, 1.39, -1.39, -1.39, 1.39, -0.0, -0.0, -0.07, 0.07, 0.07, -0.07, 0.0, 0.0, 0.0, -0.0, 0.08, -0.08, -0.07, 0.07, -0.0, 0.0, 1.38, -1.38, -1.38, 1.38, -0.0, -0.0, -0.07, 0.07, 0.07, -0.07, -0.0, 0.0, 0.0, -0.0, 0.0, 0.0, 0.0, 0.0, 0.0, 0.0, -0.0, 0.0, -0.0, -0.0, 0.0, 0.0, 0.0, 0.0, 0.0, 0.0, 0.0, -0.0, 0.0, 0.0, 0.0, 0.0, -0.0, 0.0, 0.0, 0.0, -0.0, 0.0, -0.0, 0.0, 0.0, 0.0, -0.0, -0.0, 0.0, 0.0, 0.0, 0.0, 0.0, -0.0, 0.0, -0.0, 0.0, 0.0, 0.0, 0.0, 0.0, -0.0, -0.0, -0.0, -0.0, 0.0, 0.0, -0.0, 0.0, -0.0, 0.0, 0.0, 0.0, 0.0, -0.0, 0.0, 0.0, -0.0, -0.0, 0.0, -0.0, 0.0, -0.0, 0.0, 0.0, -0.0, 0.0, -0.0, 0.0, -0.0, 0.0, -0.0, -0.0, 0.0, 0.0, -0.0, 0.0, -0.0, -0.0, 0.0, -0.0, 0.0, -0.0, 0.0, -0.0, 0.0, 0.0, -0.0, -0.0, 0.0, 0.0, -0.0], "structure": {"cell_A": [[5.801, 0.0, 0.0], [0.0, 10.041, 0.0], [0.0, 0.0, 60.48]], "symbols": "S S S S S S P P Ni Ni Ni Ni P P S S S S S S S S S S S S P P Ni Ni Ni Ni P P S S S S S S S S S S S S P P Ni Ni Ni Ni P P S S S S S S S S S S S S P P Ni Ni Ni Ni P P S S S S S S La La O O O O O O B B B B O O O O O O La La La La O O O O O O B B B B O O O O O O La La La La O O O O O O B B B B O O O O O O La La La La O O O O O O B B B B O O O O O O La La La La O O O O O O B B B B O O O O O O La La", "substrate_atoms": 80, "positions_from_the_learned_potential_A": [[2.44, 7.53, 7.9], [5.34, 2.51, 7.9], [5.41, 9.25, 7.91], [5.41, 5.81, 7.91], [2.51, 4.23, 7.91], [2.51, 0.79, 7.91], [4.42, 7.53, 8.35], [1.52, 2.51, 8.35], [4.41, 0.84, 9.43], [4.41, 4.18, 9.43], [1.51, 5.86, 9.43], [1.51, 9.2, 9.43], [4.41, 7.53, 10.51], [1.5, 2.51, 10.51], [3.42, 5.81, 10.96], [3.42, 9.25, 10.96], [0.52, 0.79, 10.96], [0.52, 4.23, 10.96], [0.59, 7.53, 10.96], [3.49, 2.51, 10.96], [4.35, 7.53, 14.23], [1.45, 2.51, 14.23], [1.52, 9.25, 14.24], [1.52, 5.81, 14.24], [4.42, 4.23, 14.24], [4.42, 0.79, 14.24], [0.53, 7.53, 14.68], [3.43, 2.51, 14.68], [0.52, 0.84, 15.76], [0.52, 4.18, 15.76], [3.43, 5.86, 15.76], [3.43, 9.2, 15.76], [0.52, 7.53, 16.84], [3.42, 2.51, 16.84], [5.33, 5.81, 17.29], [5.33, 9.25, 17.29], [2.43, 0.79, 17.29], [2.43, 4.23, 17.29], [2.5, 7.53, 17.29], [5.4, 2.51, 17.29], [0.46, 7.53, 20.56], [3.36, 2.51, 20.56], [3.43, 9.25, 20.57], [3.43, 5.81, 20.57], [0.53, 4.23, 20.57], [0.53, 0.79, 20.57], [2.44, 7.53, 21.01], [5.35, 2.51, 21.01], [2.44, 0.84, 22.09], [2.44, 4.18, 22.09], [5.34, 5.86, 22.09], [5.34, 9.2, 22.09], [2.43, 7.53, 23.17], [5.33, 2.51, 23.17], [1.44, 5.81, 23.61], [1.44, 9.25, 23.61], [4.34, 0.79, 23.61], [4.34, 4.23, 23.61], [4.41, 7.53, 23.62], [1.51, 2.51, 23.62], [2.38, 7.53, 26.89], [5.28, 2.51, 26.89], [5.35, 9.25, 26.9], [5.35, 5.81, 26.9], [2.45, 4.23, 26.9], [2.45, 0.79, 26.9], [4.36, 7.53, 27.34], [1.46, 2.51, 27.34], [4.35, 0.84, 28.42], [4.35, 4.18, 28.42], [1.45, 5.86, 28.42], [1.45, 9.2, 28.42], [4.34, 7.53, 29.5], [1.44, 2.51, 29.5], [3.35, 5.81, 29.94], [3.35, 9.25, 29.94], [0.45, 0.79, 29.94], [0.45, 4.23, 29.94], [0.53, 7.53, 29.95], [3.43, 2.51, 29.95], [1.99, 1.1, 52.33], [1.97, 6.12, 52.33], [1.27, 8.67, 52.58], [2.68, 3.65, 52.58], [3.86, 7.36, 51.75], [0.09, 2.34, 51.75], [3.88, 9.85, 51.74], [0.08, 4.83, 51.74], [3.88, 8.6, 51.14], [0.07, 3.58, 51.15], [2.9, 3.63, 51.25], [1.05, 8.65, 51.25], [2.93, 2.43, 50.53], [1.02, 7.45, 50.53], [2.89, 4.81, 50.5], [1.06, 9.83, 50.49], [5.78, 3.57, 49.75], [3.97, 8.59, 49.75], [4.87, 1.03, 49.71], [4.89, 6.05, 49.71], [2.02, 8.47, 48.3], [1.93, 3.45, 48.3], [1.07, 6.0, 48.21], [2.89, 0.97, 48.21], [3.98, 4.65, 47.6], [5.78, 9.67, 47.6], [3.92, 7.03, 47.53], [0.03, 2.01, 47.53], [3.9, 5.81, 46.87], [0.05, 0.79, 46.87], [2.95, 0.94, 46.84], [1.0, 5.96, 46.84], [2.93, 9.77, 46.18], [1.02, 4.75, 46.19], [2.87, 2.1, 46.11], [1.08, 7.13, 46.11], [0.01, 0.77, 45.5], [3.94, 5.79, 45.5], [4.85, 8.32, 45.43], [4.91, 3.29, 45.43], [2.01, 5.69, 44.0], [1.94, 0.67, 44.0], [1.04, 3.2, 43.92], [2.91, 8.22, 43.92], [3.98, 1.86, 43.31], [5.78, 6.88, 43.31], [3.92, 4.24, 43.24], [0.03, 9.26, 43.24], [3.9, 3.02, 42.59], [0.05, 8.04, 42.59], [2.95, 8.19, 42.55], [1.0, 3.17, 42.55], [2.93, 6.98, 41.9], [1.02, 1.96, 41.9], [2.87, 9.36, 41.83], [1.08, 4.34, 41.83], [0.01, 8.02, 41.22], [3.94, 3.0, 41.22], [4.85, 5.53, 41.14], [4.91, 0.5, 41.14], [2.01, 2.9, 39.71], [1.94, 7.92, 39.71], [1.04, 0.41, 39.64], [2.91, 5.43, 39.64], [3.98, 9.11, 39.03], [5.78, 4.09, 39.03], [3.92, 1.45, 38.96], [0.03, 6.47, 38.96], [3.9, 0.23, 38.3], [0.05, 5.25, 38.3], [2.95, 5.4, 38.27], [1.0, 0.38, 38.27], [2.93, 4.19, 37.61], [1.02, 9.21, 37.61], [2.87, 6.57, 37.54], [1.08, 1.55, 37.54], [5.78, 5.22, 36.94], [3.97, 0.2, 36.94], [4.84, 2.75, 36.81], [4.92, 7.77, 36.81], [1.99, 0.14, 35.39], [1.96, 5.16, 35.39], [1.06, 7.65, 35.38], [2.89, 2.63, 35.37], [3.97, 6.39, 34.68], [5.78, 1.37, 34.7], [3.92, 8.77, 34.64], [0.03, 3.75, 34.65], [3.96, 7.57, 33.93], [5.8, 2.55, 33.95], [2.96, 2.62, 33.97], [0.99, 7.64, 33.98], [2.96, 1.37, 33.38], [0.99, 6.39, 33.4], [2.98, 3.85, 33.36], [0.97, 8.87, 33.38], [5.59, 2.52, 32.62], [4.19, 7.55, 32.6], [4.86, 0.07, 32.77], [4.9, 5.08, 32.77]], "relaxed_positions_A": [[2.44, 7.53, 7.9], [5.34, 2.51, 7.9], [5.41, 9.25, 7.91], [5.41, 5.81, 7.91], [2.51, 4.23, 7.91], [2.51, 0.79, 7.91], [4.42, 7.53, 8.35], [1.52, 2.51, 8.35], [4.41, 0.84, 9.43], [4.41, 4.18, 9.43], [1.51, 5.86, 9.43], [1.51, 9.2, 9.43], [4.41, 7.53, 10.51], [1.5, 2.51, 10.51], [3.42, 5.81, 10.96], [3.42, 9.25, 10.96], [0.52, 0.79, 10.96], [0.52, 4.23, 10.96], [0.59, 7.53, 10.96], [3.49, 2.51, 10.96], [4.35, 7.53, 14.23], [1.45, 2.51, 14.23], [1.52, 9.25, 14.24], [1.52, 5.81, 14.24], [4.42, 4.23, 14.24], [4.42, 0.79, 14.24], [0.53, 7.53, 14.68], [3.43, 2.51, 14.68], [0.52, 0.84, 15.76], [0.52, 4.18, 15.76], [3.43, 5.86, 15.76], [3.43, 9.2, 15.76], [0.52, 7.53, 16.84], [3.42, 2.51, 16.84], [5.33, 5.81, 17.29], [5.33, 9.25, 17.29], [2.43, 0.79, 17.29], [2.43, 4.23, 17.29], [2.5, 7.53, 17.29], [5.4, 2.51, 17.29], [0.46, 7.53, 20.56], [3.36, 2.51, 20.56], [3.43, 9.25, 20.57], [3.43, 5.81, 20.57], [0.53, 4.23, 20.57], [0.53, 0.79, 20.57], [2.44, 7.53, 21.01], [5.35, 2.51, 21.01], [2.44, 0.84, 22.09], [2.44, 4.18, 22.09], [5.34, 5.86, 22.09], [5.34, 9.2, 22.09], [2.43, 7.53, 23.17], [5.33, 2.51, 23.17], [1.44, 5.81, 23.61], [1.44, 9.25, 23.61], [4.34, 0.79, 23.61], [4.34, 4.23, 23.61], [4.41, 7.53, 23.62], [1.51, 2.51, 23.62], [2.37, 7.53, 26.9], [5.27, 2.51, 26.9], [5.34, 9.25, 26.9], [5.34, 5.82, 26.91], [2.44, 4.23, 26.91], [2.44, 0.8, 26.91], [4.36, 7.53, 27.38], [1.45, 2.51, 27.38], [4.34, 0.85, 28.41], [4.34, 4.18, 28.42], [1.44, 5.87, 28.41], [1.44, 9.19, 28.41], [4.36, 7.53, 29.55], [1.46, 2.51, 29.55], [3.34, 5.8, 29.94], [3.34, 9.27, 29.94], [0.46, 0.77, 29.91], [0.46, 4.26, 29.91], [0.54, 7.53, 30.0], [3.44, 2.51, 30.0], [1.99, 1.09, 52.32], [1.97, 6.12, 52.32], [1.27, 8.66, 52.56], [2.68, 3.64, 52.56], [3.86, 7.36, 51.74], [0.09, 2.34, 51.74], [3.88, 9.84, 51.73], [0.08, 4.82, 51.73], [3.89, 8.59, 51.13], [0.07, 3.57, 51.14], [2.9, 3.63, 51.23], [1.05, 8.65, 51.23], [2.93, 2.43, 50.52], [1.02, 7.45, 50.52], [2.89, 4.81, 50.48], [1.07, 9.83, 50.48], [5.79, 3.56, 49.74], [3.97, 8.58, 49.74], [4.87, 1.03, 49.7], [4.89, 6.04, 49.7], [2.02, 8.47, 48.29], [1.93, 3.44, 48.29], [1.07, 5.99, 48.2], [2.89, 0.97, 48.2], [3.98, 4.64, 47.59], [5.78, 9.66, 47.59], [3.93, 7.02, 47.52], [0.03, 2.0, 47.52], [3.91, 5.81, 46.86], [0.05, 0.79, 46.86], [2.95, 0.93, 46.83], [1.0, 5.96, 46.83], [2.93, 9.76, 46.17], [1.02, 4.74, 46.17], [2.87, 2.1, 46.1], [1.08, 7.12, 46.1], [0.01, 0.76, 45.49], [3.94, 5.78, 45.49], [4.85, 8.31, 45.42], [4.91, 3.29, 45.42], [2.01, 5.68, 43.99], [1.95, 0.66, 43.99], [1.04, 3.2, 43.91], [2.91, 8.21, 43.91], [3.98, 1.85, 43.3], [5.78, 6.87, 43.3], [3.93, 4.23, 43.23], [0.03, 9.25, 43.23], [3.91, 3.02, 42.58], [0.05, 8.04, 42.58], [2.95, 8.19, 42.54], [1.0, 3.17, 42.54], [2.93, 6.97, 41.89], [1.02, 1.95, 41.89], [2.87, 9.35, 41.82], [1.08, 4.33, 41.82], [0.01, 8.01, 41.21], [3.94, 2.99, 41.21], [4.85, 5.52, 41.13], [4.91, 0.5, 41.13], [2.01, 2.89, 39.7], [1.95, 7.91, 39.7], [1.04, 0.41, 39.63], [2.91, 5.42, 39.63], [3.98, 9.1, 39.02], [5.78, 4.08, 39.02], [3.93, 1.44, 38.95], [0.03, 6.46, 38.95], [3.91, 0.23, 38.29], [0.05, 5.25, 38.29], [2.95, 5.4, 38.26], [1.0, 0.38, 38.26], [2.93, 4.18, 37.6], [1.02, 9.2, 37.6], [2.87, 6.56, 37.53], [1.08, 1.54, 37.53], [5.79, 5.22, 36.92], [3.96, 0.19, 36.92], [4.83, 2.74, 36.84], [4.92, 7.76, 36.84], [1.99, 0.14, 35.42], [1.97, 5.17, 35.42], [1.06, 7.66, 35.36], [2.9, 2.64, 35.35], [3.97, 6.4, 34.66], [5.79, 1.37, 34.68], [3.91, 8.76, 34.62], [0.04, 3.74, 34.64], [3.96, 7.57, 33.91], [5.81, 2.55, 33.93], [2.95, 2.62, 33.96], [1.0, 7.64, 33.97], [2.95, 1.37, 33.37], [1.0, 6.39, 33.38], [2.97, 3.84, 33.34], [0.98, 8.87, 33.35], [5.62, 2.53, 32.59], [4.17, 7.55, 32.57], [4.86, 0.08, 32.81], [4.9, 5.07, 32.81]], "largest_force_eV_per_A": 0.068}, "run_times": ["structure search with the learned potential PET-MAD and D3 (180 atoms): 529 s on 16 vCPUs (Intel Xeon).", "r²SCAN+rVV10 potentials and edges of a bulk crystal in our DFT code, 2 runs (20 atoms): 9 to 22 s each on 16 vCPUs (AMD EPYC).", "HSE06 band edges of a bulk crystal in our DFT code, 2 runs (20 atoms): 14 to 23 s each on 16 vCPUs (AMD EPYC).", "r²SCAN+rVV10 relaxation of a slab in our DFT code, 3 runs (80 to 180 atoms): 76 to 921 s each on 16 vCPUs (AMD EPYC, Intel Xeon).", "r²SCAN+rVV10 single point of a slab in our DFT code, 3 runs (80 to 180 atoms): 29 to 281 s each on 16 vCPUs (AMD EPYC)."]}